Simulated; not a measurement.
{"property": "how strain changes a point defect's energies", "host": "bixbyite Y2O3", "formula": "Y2O3", "defect": "Si on a site of Y", "symbol": "Si_Y", "method": "Plane-wave PAW DFT, in a supercell of 160 sites with one k-point away from Γ, Gaussian smearing of 0.01 eV and no symmetry, at 0 K and without vibrations, dispersion or spin–orbit coupling. Each charge starts from its own lowest site, structure and spin, which a search of many sites, rebonded shapes and random moves had found in r²SCAN and HSE06, without strain and with an older build. HSE06 relaxed the atoms to 0.005 eV/Å without strain, and to 0.01 at each strain of the series. DD-r²SCAN and r²SCAN each moved the atoms again, without strain. Each method has its own lattice and elastic constants, and its cutoff's middle is 510 eV in HSE06, 570 eV in DD-r²SCAN and 570 eV in r²SCAN. DD-r²SCAN is a dielectric-dependent global hybrid on r²SCAN, whose 26.7% of exact exchange is the inverse of r²SCAN's optical permittivity. Each relaxed cell was searched for lower electronic states, with an open shell's net spin held. A strained one starts from the unstrained structure and magnetic order, so another form may come lower under strain. Dipoles come from the stress less the perfect supercell's, averaged over the defect's own symmetry. Charged formation energies have Kumagai and Oba's correction, with r²SCAN's static permittivity and its slope in the strain. Their dipoles take the band edge's own slope, in place of the program's estimated offset.", "known_error": "Against measurements, and as a share of their mean size, HSE06 missed the volumes of 12 dopants in Si, Ge, GaAs and diamond by 20% on average, the pressure shifts of 16 levels in Si, Ge, GaAs and InP by 19%, and the traceless dipoles of 6 defects in Si and diamond by 26%, with every clear sign right. Most of those levels' shifts are largely the band's own. No other host was checked, and so no oxide or nitride.", "definitions": "Strain and stress are positive in tension. The conventional cell's a lies along x and its b in the plane of x and y, and tensors are listed as xx, yy, zz, yz, xz and xy. The elastic dipole is minus the formation energy's slope in the strain, with the atoms' chemical potentials fixed. The relaxation volume is that energy's slope in the pressure, where 1 Å³ is 6.24 meV/GPa. It's the crystal's change of volume at a fixed number of sites. An atom's listed neighbours are only its nearest, and may leave out bonds that are over about a tenth longer. A charged defect's values depend on where its electrons go, and have the Fermi level tied to the valence band's top unless they name the conduction band. Where a strain splits either edge, dipoles and slopes take its mean, while the series takes the highest valence state and the lowest conduction one. Under biaxial strain the crystal is a film on the named plane with a free face, and under uniaxial stress a bar along the named direction with free sides, both by linear elasticity. Slopes are for the printed orientation under each equivalent plane or direction. The series takes at each sign the one that lowers the energy most, as if the defect could turn. Each charge is oriented and turned by itself, so the difference of two charges' printed slopes needn't be a level's. The values hold only for the printed form and its copies under the host's symmetry. Any form on an unlike site or along an unlike bond wasn't strained, though it can lie close in energy and have slopes of the other sign.", "notes": ["By the search it can also take the charge -2, at which it wasn't strained.", "All the methods share a supercell and k-point that needn't have the host's symmetry. Where an unpaired electron has nearly equal orbitals to choose from, that can pick one or turn the dipole."], "host_crystal": {"space_group": "Ia-3", "a_b_c_Å": {"HSE06": [10.587, 10.587, 10.587], "DD-r²SCAN": [10.566, 10.566, 10.566], "r²SCAN": [10.609, 10.609, 10.609]}, "volume_per_atom_Å3": {"HSE06": 14.83, "DD-r²SCAN": 14.75, "r²SCAN": 14.93}, "bulk_modulus_GPa": {"HSE06": 149, "DD-r²SCAN": 156, "r²SCAN": 149}, "elastic_constants_in_HSE06_GPa": {"C11": 226, "C12": 110, "C44": 76}, "band_gap_eV": {"HSE06": 5.69, "DD-r²SCAN": 6.87, "r²SCAN": 4.67}, "gap_under_pressure_meV_per_GPa": {"HSE06": 28.9, "DD-r²SCAN": 29.2, "r²SCAN": 27.2}, "dipole_to_add_per_unit_charge_for_the_conduction_band_in_HSE06_eV": [4.3, 4.3, 4.3, 0.0, 0.0, 0.0]}, "states": [{"charge": 2, "net_spin_μB": 1, "structure_in_HSE06": {"point_group_within_0.04_Å": "1", "in_words": "One Si has 4 O at 1.68 to 1.69 Å, and lies 0.35 Å from a site of Y, which in the perfect crystal has 6 neighbours at a mean 2.28 Å. The host's other largest moves are O by 0.78 Å, O by 0.74 Å, O by 0.48 Å and O by 0.41 Å. The largest moments, in μB, are 0.77 on O.", "nearest_atoms_Å": ["Si 0.00 0.00 0.00", "O 1.02 -0.96 0.91", "O -0.89 1.08 0.93", "O -0.87 -0.99 -1.03", "O 1.02 0.97 -0.92", "O -1.84 1.47 -1.81", "O -1.80 -1.56 1.77"]}, "Bader_charges_and_volumes_in_HSE06": "Si +3.27 e and 3.1 Å³; the perfect host's O -1.49 e and 16.2 Å³; the perfect host's Y +2.23 e and 12.8 Å³", "elastic_dipole_eV": {"HSE06": [-10.6, -7.1, -8.3, -0.2, -2.2, 1.9], "DD-r²SCAN": [-11.6, -8.3, -9.3, -0.3, -2.0, 2.0], "r²SCAN": [-11.7, -7.5, -9.4, -0.8, -2.3, 1.4]}, "relaxation_volume_Å3": {"HSE06": -9.3, "DD-r²SCAN": -9.9, "r²SCAN": -10.2}, "relaxation_volume_with_the_Fermi_level_at_the_conduction_band_Å3": {"HSE06": 0.0, "DD-r²SCAN": -0.6, "r²SCAN": -1.5}, "slopes_of_the_formation_energy": {"meV_per_%_of_biaxial_strain": {"(0 0 1)": {"HSE06": 96, "DD-r²SCAN": 106, "r²SCAN": 97}, "(0 1 0)": {"HSE06": 119, "DD-r²SCAN": 126, "r²SCAN": 135}, "(1 0 0)": {"HSE06": 50, "DD-r²SCAN": 60, "r²SCAN": 51}}, "meV_per_%_of_strain_under_uniaxial_stress": {"[1 1 0]": {"HSE06": 15, "DD-r²SCAN": 19, "r²SCAN": 22}, "[1 -1 0]": {"HSE06": 62, "DD-r²SCAN": 66, "r²SCAN": 56}, "[1 0 -1], [0 1 1]": {"HSE06": 22, "DD-r²SCAN": 27, "r²SCAN": 28}, "[1 0 1]": {"HSE06": 74, "DD-r²SCAN": 75, "r²SCAN": 82}, "[0 1 -1]": {"HSE06": 17, "DD-r²SCAN": 20, "r²SCAN": 11}}}}, {"charge": 1, "net_spin_μB": 0, "structure_in_HSE06": {"point_group_within_0.1_Å": "2", "in_words": "One Si has 4 O at 1.68 to 1.69 Å, and lies 0.36 Å from a site of Y, which in the perfect crystal has 6 neighbours at a mean 2.28 Å. The host's other largest moves are O by 0.74 Å, O by 0.74 Å, O by 0.45 Å and O by 0.45 Å.", "nearest_atoms_Å": ["Si 0.00 0.00 0.00", "O -0.84 1.06 1.00", "O -0.84 -1.06 -1.00", "O 1.04 -0.96 0.92", "O 1.04 0.96 -0.92", "O -1.82 1.55 -1.78", "O -1.82 -1.55 1.78"]}, "Bader_charges_and_volumes_in_HSE06": "Si +3.26 e and 3.1 Å³", "elastic_dipole_eV": {"HSE06": [-13.1, -10.1, -9.9, -2.2, 0.0, 0.0], "DD-r²SCAN": [-14.3, -11.2, -11.1, -2.4, 0.0, 0.0], "r²SCAN": [-13.5, -10.5, -10.5, -2.3, 0.0, 0.0]}, "relaxation_volume_Å3": {"HSE06": -11.9, "DD-r²SCAN": -12.5, "r²SCAN": -12.4}, "relaxation_volume_with_the_Fermi_level_at_the_conduction_band_Å3": {"HSE06": -7.3, "DD-r²SCAN": -7.9, "r²SCAN": -8.0}, "slopes_of_the_formation_energy": {"meV_per_%_of_biaxial_strain": {"(0 0 1)": {"HSE06": 135, "DD-r²SCAN": 145, "r²SCAN": 134}, "(0 1 0)": {"HSE06": 132, "DD-r²SCAN": 142, "r²SCAN": 134}, "(1 0 0)": {"HSE06": 72, "DD-r²SCAN": 81, "r²SCAN": 75}}, "meV_per_%_of_strain_under_uniaxial_stress": {"[1 1 0], [1 -1 0], [0 1 1]": {"HSE06": 54, "DD-r²SCAN": 59, "r²SCAN": 55}, "[1 0 -1], [1 0 1]": {"HSE06": 53, "DD-r²SCAN": 58, "r²SCAN": 54}, "[0 1 -1]": {"HSE06": 3, "DD-r²SCAN": 4, "r²SCAN": 3}}}}, {"charge": -1, "net_spin_μB": 0, "structure_in_HSE06": {"point_group_within_0.1_Å": "1", "in_words": "One Si lies between the sites, with 3 O at 1.70 to 1.71 Å. A site of Y, which in the perfect crystal has 6 neighbours at a mean 2.28 Å, is empty, with 3 O at 1.77 to 1.97 Å and 3 O at 2.64 to 2.75 Å from its middle. The host's other largest moves are O by 0.50 Å, O by 0.43 Å, O by 0.41 Å and O by 0.38 Å.", "nearest_atoms_Å": ["Si 0.33 -0.34 -0.48", "O 0.72 1.24 -0.93", "O -1.31 -0.56 -0.89", "O 0.93 -0.76 1.06", "O -2.19 1.90 1.50", "O 1.14 2.12 1.96", "O -1.86 -1.38 1.99"]}, "Bader_charges_and_volumes_in_HSE06": "Si +1.91 e and 10.2 Å³", "elastic_dipole_eV": {"HSE06": [-1.2, 0.8, 0.0, 4.7, -6.4, -4.7], "DD-r²SCAN": [-1.9, 0.2, -0.7, 4.8, -6.8, -5.0], "r²SCAN": [-1.6, 0.3, -0.5, 4.5, -6.3, -4.7]}, "relaxation_volume_Å3": {"HSE06": -0.1, "DD-r²SCAN": -0.8, "r²SCAN": -0.7}, "relaxation_volume_with_the_Fermi_level_at_the_conduction_band_Å3": {"HSE06": -4.8, "DD-r²SCAN": -5.4, "r²SCAN": -5.0}, "slopes_of_the_formation_energy": {"meV_per_%_of_biaxial_strain": {"(0 0 1)": {"HSE06": 4, "DD-r²SCAN": 10, "r²SCAN": 8}, "(0 1 0)": {"HSE06": 21, "DD-r²SCAN": 28, "r²SCAN": 25}, "(1 0 0)": {"HSE06": -20, "DD-r²SCAN": -14, "r²SCAN": -15}}, "meV_per_%_of_strain_under_uniaxial_stress": {"[1 1 0]": {"HSE06": 58, "DD-r²SCAN": 63, "r²SCAN": 60}, "[1 -1 0]": {"HSE06": -55, "DD-r²SCAN": -56, "r²SCAN": -53}, "[1 0 -1]": {"HSE06": -69, "DD-r²SCAN": -69, "r²SCAN": -65}, "[1 0 1]": {"HSE06": 86, "DD-r²SCAN": 92, "r²SCAN": 85}, "[0 1 -1]": {"HSE06": 48, "DD-r²SCAN": 51, "r²SCAN": 48}, "[0 1 1]": {"HSE06": -64, "DD-r²SCAN": -63, "r²SCAN": -60}}}}], "levels": [{"transition": "(+2/+1)", "above_the_valence_band_eV": {"HSE06": 0.68, "DD-r²SCAN": 1.43, "r²SCAN": 0.03}, "growth_of_its_distance_from_the_valence_band_meV_per_GPa": {"HSE06": -16, "DD-r²SCAN": -16, "r²SCAN": -13}, "growth_of_its_distance_from_the_conduction_band_meV_per_GPa": {"HSE06": 45, "DD-r²SCAN": 45, "r²SCAN": 41}}, {"transition": "(+1/-1)", "above_the_valence_band_eV": {"HSE06": 4.69, "DD-r²SCAN": 5.51, "r²SCAN": 3.92}, "growth_of_its_distance_from_the_valence_band_meV_per_GPa": {"HSE06": 37, "DD-r²SCAN": 37, "r²SCAN": 37}, "growth_of_its_distance_from_the_conduction_band_meV_per_GPa": {"HSE06": -8, "DD-r²SCAN": -8, "r²SCAN": -9}}], "agreement_of_the_methods": "Each of the defect's volumes and slopes has 3 methods. Of the 32 that aren't close to zero, they agree on every sign, and their range is a median 10% of the largest size. They agree on the order of the charges' volumes.", "series_in_HSE06": {"hydrostatic_pressure": {"volume_change_%": [-1.5, 0.0, 1.5], "pressure_GPa": [2.31, 0.0, -2.16], "band_gap_eV": [5.75, 5.685, 5.621], "charge_+2": {"change_in_formation_energy_meV": [-136, 0, 118], "the_same_at_the_conduction_band_meV": [-6, 0, -11], "mean_distance_from_Si_to_its_4_nearest_O_Å": [1.676, 1.678, 1.681]}, "charge_+1": {"change_in_formation_energy_meV": [-172, 0, 155], "the_same_at_the_conduction_band_meV": [-107, 0, 91], "mean_distance_from_Si_to_its_4_nearest_O_Å": [1.682, 1.684, 1.686]}, "charge_-1": {"change_in_formation_energy_meV": [-9, 0, -1], "mean_distance_from_Si_to_its_3_nearest_O_Å": [1.697, 1.7, 1.704]}, "(+2/+1)_above_the_valence_band_eV": [0.645, 0.681, 0.719], "(+1/-1)_above_the_valence_band_eV": [4.772, 4.69, 4.612]}, "biaxial_strain_on_(0 0 1)_unless_another_is_named": {"strain_%": [-2.0, -1.0, 0.0, 1.0, 2.0], "stress_GPa": [-4.82, -2.34, 0.0, 2.22, 4.31], "volume_change_per_unit_strain": 1.02, "band_gap_eV": [5.732, 5.714, 5.685, 5.617, 5.537], "rise_of_the_valence_top_beyond_its_mean_slope_meV": [33, 13, 0, 23, 56], "charge_+2": {"plane": ["(0 1 0)", "(0 1 0)", null, "(1 0 0)", "(1 0 0)"], "change_in_formation_energy_meV": [-252, -110, 0, 79, 155], "the_same_at_the_conduction_band_meV": [-158, -53, 0, -58, -142], "mean_distance_from_Si_to_its_4_nearest_O_Å": [1.673, 1.676, 1.678, 1.68, 1.68]}, "charge_+1": {"plane": ["(0 0 1)", "(0 0 1)", null, "(1 0 0)", "(1 0 0)"], "change_in_formation_energy_meV": [-286, -133, 0, 81, 152], "the_same_at_the_conduction_band_meV": [-239, -105, 0, 13, 3], "mean_distance_from_Si_to_its_4_nearest_O_Å": [1.68, 1.682, 1.684, 1.685, 1.686]}, "charge_-1": {"plane": ["(0 1 0)", "(0 1 0)", null, "(1 0 0)", "(1 0 0)"], "change_in_formation_energy_meV": [-101, -41, 0, -46, -110], "mean_distance_from_Si_to_its_3_nearest_O_Å": [1.695, 1.698, 1.7, 1.703, 1.704]}, "(+2/+1)_above_the_valence_band_eV": [0.647, 0.659, 0.681, 0.683, 0.678], "(+1/-1)_above_the_valence_band_eV": [4.783, 4.737, 4.69, 4.627, 4.56]}, "uniaxial_stress_along_[1 1 0]_unless_another_is_named": {"strain_%": [-1.0, 0.0, 1.0], "stress_GPa": [-1.86, 0.0, 1.8], "volume_change_per_unit_strain": 0.41, "band_gap_eV": [5.696, 5.685, 5.658], "rise_of_the_valence_top_beyond_its_mean_slope_meV": [5, 0, 8], "charge_+2": {"direction": ["[1 0 1]", null, "[1 1 0]"], "change_in_formation_energy_meV": [-72, 0, 25], "the_same_at_the_conduction_band_meV": [-51, 0, -30], "mean_distance_from_Si_to_its_4_nearest_O_Å": [1.677, 1.678, 1.678]}, "charge_+1": {"direction": ["[0 1 1]", null, "[0 1 -1]"], "change_in_formation_energy_meV": [-56, 0, 7], "the_same_at_the_conduction_band_meV": [-46, 0, -20], "mean_distance_from_Si_to_its_4_nearest_O_Å": [1.684, 1.684, 1.685]}, "charge_-1": {"direction": ["[1 0 1]", null, "[1 0 -1]"], "change_in_formation_energy_meV": [-93, 0, -80], "mean_distance_from_Si_to_its_3_nearest_O_Å": [1.698, 1.7, 1.7]}, "(+2/+1)_above_the_valence_band_eV": [0.697, 0.681, 0.663], "(+1/-1)_above_the_valence_band_eV": [4.672, 4.69, 4.647]}}, "run_times": ["HSE06 relaxation and search for lower states of the perfect supercell, in the DFT code (160 atoms): 39 s on one H200.", "HSE06 relaxation and search for lower states, in the DFT code, 3 runs (160 atoms): 37 to 41 s each on one H200.", "HSE06 relaxations and searches for lower states under strain of the perfect supercell, in the DFT code, 6 runs (160 atoms): 62 to 134 s each on one H200.", "HSE06 relaxations and searches for lower states under strain of the perfect supercell, in the DFT code, 3 runs (160 atoms): 72 to 123 s each on one H100.", "HSE06 relaxations and searches for lower states under strain, in the DFT code, 3 runs (160 atoms): 251 to 278 s each on one H200.", "DD-r²SCAN relaxation and search for lower states of the perfect supercell, in the DFT code (160 atoms): 51 s on one H200.", "DD-r²SCAN relaxation and search for lower states, in the DFT code, 3 runs (160 atoms): 52 to 62 s each on one H200.", "r²SCAN relaxation and search for lower states of the perfect supercell, in the DFT code (160 atoms): 117 s on 16 vCPUs (AMD EPYC).", "r²SCAN relaxation and search for lower states, in the DFT code, 3 runs (160 atoms): 189 to 309 s each on 16 vCPUs (AMD EPYC, Intel Xeon)."]}